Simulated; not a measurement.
{"series": "The 180° wall on (010), with the tetragonal pattern kept and the polar layers in register, moving so that each oxygen stays within its own tetrahedron of cations, in HfO₂, a bulk crystal strained across its polar axis, by −1% in both directions, with c relaxed, as in a film, with a defect at (0.25, 0.25, 0.25) of the non-polar parent's cell, in a supercell of 216 sites", "what_changes": "the defect", "about": "These values are gathered from the members' own records, and the series may have further members that aren't given here. A pair of members is compared in the methods that have both. The methods disagree on it if two put it in opposite orders, each by more than any stated margin, and it's otherwise too close to tell if one is within that margin. Signs are counted likewise. A percentage is null where the mean size is within the margin. Agreement between methods doesn't show that they're right.", "quantities": [{"quantity": "the defect's binding energy to the wall, in eV", "methods_and_checks": ["Plane-wave PAW DFT at 0 K in the DFT code. The structures are r²SCAN+rVV10's, and the other methods are single points on those, scaled to their own lattices. No measured binding energy was found. In cells of 1.5 to 2.25 times the area, those of 54 cases in wurtzites changed on average by 7% of their mean size (one more took another form), three in PbTiO₃ by 27% and nine in HfO₂ by 23%."], "members": [{"member": "N in place of O, with a charge of −1", "r²SCAN+rVV10": 0.006, "r²SCAN": 0.004, "PBEsol": 0.005, "LDA": 0.012, "HSE06": 0.005}, {"member": "a vacancy of O, neutral", "r²SCAN+rVV10": -0.002, "r²SCAN": -0.002, "PBEsol": -0.002, "LDA": -0.002, "HSE06": -0.002}, {"member": "a vacancy of O, with a charge of +2", "note": "From 2 of its places all or part of the flat wall leant or moved, as it relaxed or in the search for lower forms. At its lowest place the wall is partway through a step. Holding it there costs more for a larger area, so the binding depends on the defects' spacing.", "r²SCAN+rVV10": 0.891, "r²SCAN": 0.81, "PBEsol": 0.85, "LDA": 0.973, "HSE06": 0.824}], "agreement": {"margin": 0.02, "all methods": {"on_each_member's_sign": {"agree": 1, "disagree": 0, "too_close_to_tell": 2}, "on_each_pair's_order": {"agree": 2, "disagree": 0, "too_close_to_tell": 1}}, "r²SCAN against r²SCAN+rVV10": {"on_each_member's_sign": {"agree": 1, "disagree": 0, "too_close_to_tell": 2}, "on_each_pair's_order": {"agree": 2, "disagree": 0, "too_close_to_tell": 1}, "mean_difference": -0.0277, "mean_absolute_difference_as_percent_of_the_mean_size": 9.2, "mean_absolute_difference_in_changes_between_members_as_percent_of_their_mean_size": 9.1}, "PBEsol against r²SCAN+rVV10": {"on_each_member's_sign": {"agree": 1, "disagree": 0, "too_close_to_tell": 2}, "on_each_pair's_order": {"agree": 2, "disagree": 0, "too_close_to_tell": 1}, "mean_difference": -0.014, "mean_absolute_difference_as_percent_of_the_mean_size": 4.7, "mean_absolute_difference_in_changes_between_members_as_percent_of_their_mean_size": 4.6}, "LDA against r²SCAN+rVV10": {"on_each_member's_sign": {"agree": 1, "disagree": 0, "too_close_to_tell": 2}, "on_each_pair's_order": {"agree": 2, "disagree": 0, "too_close_to_tell": 1}, "mean_difference": 0.0293, "mean_absolute_difference_as_percent_of_the_mean_size": 9.8, "mean_absolute_difference_in_changes_between_members_as_percent_of_their_mean_size": 9.2}, "HSE06 against r²SCAN+rVV10": {"on_each_member's_sign": {"agree": 1, "disagree": 0, "too_close_to_tell": 2}, "on_each_pair's_order": {"agree": 2, "disagree": 0, "too_close_to_tell": 1}, "mean_difference": -0.0227, "mean_absolute_difference_as_percent_of_the_mean_size": 7.6, "mean_absolute_difference_in_changes_between_members_as_percent_of_their_mean_size": 7.5}}}, {"quantity": "the barrier of the step through the defect, as the mean of its two directions, less the clean wall's, in eV", "methods_and_checks": ["Plane-wave PAW DFT at 0 K in the DFT code. The structures are r²SCAN+rVV10's, and the other methods are single points on those, scaled to their own lattices. These barriers are for a periodic cell, and none has been checked against a measurement. In AlN eight defects' effects on one changed by 100% of their mean size, on average, in a cell of twice the area."], "members": [{"member": "N in place of O, with a charge of −1", "note": "The LDA's value may leave out a well halfway through the step.", "r²SCAN+rVV10": 0.113, "r²SCAN": 0.092, "PBEsol": 0.12, "LDA": 0.153, "HSE06": 0.103}, {"member": "a vacancy of O, neutral", "note": "The LDA's value may leave out a well halfway through the step.", "r²SCAN+rVV10": 0.003, "r²SCAN": 0.001, "PBEsol": 0.016, "LDA": 0.014, "HSE06": 0.01}], "agreement": {"margin": 0.02, "all methods": {"on_each_member's_sign": {"agree": 1, "disagree": 0, "too_close_to_tell": 1}, "on_each_pair's_order": {"agree": 1, "disagree": 0}}, "r²SCAN against r²SCAN+rVV10": {"on_each_member's_sign": {"agree": 1, "disagree": 0, "too_close_to_tell": 1}, "on_each_pair's_order": {"agree": 1, "disagree": 0}, "mean_difference": -0.0115, "mean_absolute_difference_as_percent_of_the_mean_size": 19.8, "mean_absolute_difference_in_changes_between_members_as_percent_of_their_mean_size": 17.3}, "PBEsol against r²SCAN+rVV10": {"on_each_member's_sign": {"agree": 1, "disagree": 0, "too_close_to_tell": 1}, "on_each_pair's_order": {"agree": 1, "disagree": 0}, "mean_difference": 0.01, "mean_absolute_difference_as_percent_of_the_mean_size": 17.2, "mean_absolute_difference_in_changes_between_members_as_percent_of_their_mean_size": 5.5}, "LDA against r²SCAN+rVV10": {"on_each_member's_sign": {"agree": 1, "disagree": 0, "too_close_to_tell": 1}, "on_each_pair's_order": {"agree": 1, "disagree": 0}, "mean_difference": 0.0255, "mean_absolute_difference_as_percent_of_the_mean_size": 44.0, "mean_absolute_difference_in_changes_between_members_as_percent_of_their_mean_size": 26.4}, "HSE06 against r²SCAN+rVV10": {"on_each_member's_sign": {"agree": 1, "disagree": 0, "too_close_to_tell": 1}, "on_each_pair's_order": {"agree": 1, "disagree": 0}, "mean_difference": -0.0015, "mean_absolute_difference_as_percent_of_the_mean_size": 14.7, "mean_absolute_difference_in_changes_between_members_as_percent_of_their_mean_size": 15.5}}}, {"quantity": "the highest climb to pass the defect, in the harder direction, less the clean wall's barrier, in eV", "methods_and_checks": ["Plane-wave PAW DFT at 0 K in the DFT code. The structures are r²SCAN+rVV10's, and the other methods are single points on those, scaled to their own lattices. These barriers are for a periodic cell, and none has been checked against a measurement. In AlN eight defects' effects on one changed by 100% of their mean size, on average, in a cell of twice the area."], "members": [{"member": "N in place of O, with a charge of −1", "note": "The LDA's value may leave out a well halfway through the step.", "r²SCAN+rVV10": 0.232, "r²SCAN": 0.218, "PBEsol": 0.246, "LDA": 0.277, "HSE06": 0.235}, {"member": "a vacancy of O, neutral", "note": "The LDA's value may leave out a well halfway through the step.", "r²SCAN+rVV10": 0.071, "r²SCAN": 0.067, "PBEsol": 0.086, "LDA": 0.086, "HSE06": 0.077}, {"member": "a vacancy of O, with a charge of +2", "note": "From 2 of its places all or part of the flat wall leant or moved, as it relaxed or in the search for lower forms. At its lowest place the wall is partway through a step. Holding it there costs more for a larger area, so the binding depends on the defects' spacing. The LDA's value may leave out a well halfway through the step.", "r²SCAN+rVV10": 0.891, "r²SCAN": 0.81, "PBEsol": 0.851, "LDA": 0.976, "HSE06": 0.826}], "agreement": {"margin": 0.02, "all methods": {"on_each_member's_sign": {"agree": 3, "disagree": 0}, "on_each_pair's_order": {"agree": 3, "disagree": 0}}, "r²SCAN against r²SCAN+rVV10": {"on_each_member's_sign": {"agree": 3, "disagree": 0}, "on_each_pair's_order": {"agree": 3, "disagree": 0}, "mean_difference": -0.033, "mean_absolute_difference_as_percent_of_the_mean_size": 8.3, "mean_absolute_difference_in_changes_between_members_as_percent_of_their_mean_size": 9.4}, "PBEsol against r²SCAN+rVV10": {"on_each_member's_sign": {"agree": 3, "disagree": 0}, "on_each_pair's_order": {"agree": 3, "disagree": 0}, "mean_difference": -0.00367, "mean_absolute_difference_as_percent_of_the_mean_size": 5.8, "mean_absolute_difference_in_changes_between_members_as_percent_of_their_mean_size": 6.7}, "LDA against r²SCAN+rVV10": {"on_each_member's_sign": {"agree": 3, "disagree": 0}, "on_each_pair's_order": {"agree": 3, "disagree": 0}, "mean_difference": 0.0483, "mean_absolute_difference_as_percent_of_the_mean_size": 12.1, "mean_absolute_difference_in_changes_between_members_as_percent_of_their_mean_size": 8.5}, "HSE06 against r²SCAN+rVV10": {"on_each_member's_sign": {"agree": 3, "disagree": 0}, "on_each_pair's_order": {"agree": 3, "disagree": 0}, "mean_difference": -0.0187, "mean_absolute_difference_as_percent_of_the_mean_size": 6.2, "mean_absolute_difference_in_changes_between_members_as_percent_of_their_mean_size": 8.7}}}]}